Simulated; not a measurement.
{"formula": "ZnWN2", "space_group": "P6_3mc", "property": "quasiparticle band gap", "method": {"name": "G₀W₀ from HSE06 with the DFT code's correction for the incomplete basis and the self-energy's off-diagonal terms, without phonons or spin–orbit coupling", "program": "The DFT code, with the basis correction and the off-diagonal terms from", "known_error": "In our tests on 8 compounds of Zn, G₀W₀ from HSE06 with the basis correction and the self-energy's diagonal alone missed 4 measured band gaps by 0.7 eV on average (by 21% in the median) and by 1.1 at worst, and was always too wide. It lay from 0.38 eV above to 1.57 eV above the 4 measured optical gaps, which excitons can lower, and differed from them by 25% in the median. Spin–orbit coupling was left out of those tests. This record also has the off-diagonal terms, which usually narrow the gaps of Zn's oxides. With them, we have no test against measurement on like compounds."}, "notes": ["Spin–orbit coupling on W can narrow the gap by tenths of an eV or more where its p or d states form a band edge, above all a degenerate one.", "Coordinates of k are in the reciprocal axes of the conventional cell."], "caution": "The crystal's structure or ground state is in some doubt; see the notes after the results.", "values": {"band_gap_eV": 0.52, "gap_type": "indirect", "valence_top_at": "Γ", "conduction_bottom_at": "near k = (0.15, 0.15, 0)", "least_direct_gap_eV": 1.99, "least_direct_gap_at": "near k = (0.09, 0.09, 0)", "numerical_error_eV": 0.25, "quasiparticle_weight_at_valence_top": 0.8, "quasiparticle_weight_at_conduction_bottom": 0.81, "gap_between_the_same_states_in_HSE06_eV": 0.39, "gap_between_the_same_states_with_bare_exchange_eV": 4.7, "band_gap_with_spin_orbit_eV": null}, "structure": {"cell": {"a": 2.917, "c": 11.454}, "sites": [["Zn", "2b", "1/3", "2/3", 0], ["W", "2b", "1/3", "2/3", 0.23], ["N", "2b", "1/3", "2/3", 0.6132], ["N", "2b", "1/3", "2/3", 0.8362]], "relaxed_in": "r²SCAN", "starting_structure": "a guess, made by putting other elements into another crystal's structure, and relaxing or resizing it with learned potentials"}, "ground_state": {"method": "r²SCAN", "program": "dft", "energy_above_hull_meV_per_atom": 12, "band_gap_eV": 0.0, "band_gap_with_spin_orbit_eV": 0.0, "magnetic_order": "none"}, "notes_on_the_results": {"notes": ["On 192 k-points, with the screening and the empty bands cut off at 100 eV, G₀W₀'s gap is an unconverged 0.32 eV between the two states that form the edges with the basis correction, but before the bands mix. Extrapolating the mesh, from 98 and 192 points, changes that by 0.00 eV. The DFT code's own correction for the incomplete basis, taken from two further runs on that finer mesh, one without it and one with it and with the program's own choice of bands and screening cutoff, changes it by +0.20 eV. The self-energy's off-diagonal terms, which let the bands mix, are from one more run on that mesh, and change the gap by 0.00 eV. An edge lies between the mesh's points, where the correction is interpolated. The numerical error is about ±0.25 eV, mostly from the basis. The basis's share of that error isn't measured for this crystal, but is taken as 40% of the correction, and at least 0.25 eV. That of the mixing isn't estimated, and is left out.", "Where HSE06 mixes Zn's filled 3d levels into the valence top, the off-diagonal terms can undo part of that and raise the top, though no second code has checked by how much.", "The weights Z, the gaps between the same states and any remark on the bands' order are for the states before they mix.", "The compact d levels of Zn converge very slowly with the basis in GW, so where they form a band edge, the gap rests on the DFT code's correction for that basis, and may be off by a few tenths of an eV. Its accuracy isn't established for Zn, where the error may be larger.", "The gap with spin–orbit coupling isn't given. The coupling's effect is taken from r²SCAN's band edges, and without a hybrid the crystal has hardly any gap.", "The quasiparticle equation is linearised, but for the off-diagonal terms' effect, which is the difference between its roots with and without them. The weights Z are from the runs without the basis correction.", "The DFT code gives the quasiparticle levels and their correction for the basis, and our own scripts extrapolate them in k-points and interpolate them onto a denser mesh of k-points.", "The remaining notes are on the crystal's structure and ground state.", "The ground state's bands, in r²SCAN, touch or overlap only slightly, and that functional can close a real gap."]}, "run_times": {"this_property": ["G₀W₀@HSE06 quasiparticle energies with their ground state (8 atoms, 98 k-points, 228 bands, 100 eV screening cutoff): 59 s on 4 vCPUs (AMD EPYC).", "G₀W₀@HSE06 quasiparticle energies with their ground state (8 atoms, 192 k-points, 228 bands, 100 eV screening cutoff): 17 s on 16 vCPUs (AMD EPYC).", "r²SCAN single point with band energies (8 atoms, 784 k-points, bands at 34 k-points): 11 s on 4 vCPUs (AMD EPYC).", "G₀W₀@HSE06 quasiparticle energies without the basis correction, with their ground state (8 atoms, 192 k-points, 228 bands, 100 eV screening cutoff): 3.8 min on 4 vCPUs (Intel Xeon).", "G₀W₀@HSE06 quasiparticle energies with the basis correction, with their ground state (8 atoms, 192 k-points, 165 bands, 100 eV screening cutoff): 4.1 min on 4 vCPUs (Intel Xeon).", "G₀W₀@HSE06 quasiparticle energies with the basis correction and off-diagonal terms, with their ground state (8 atoms, 192 k-points, 165 bands, 100 eV screening cutoff): 1.8 min on 4 vCPUs (Intel Xeon).", "Together these used 48 vCPU-minutes."]}}